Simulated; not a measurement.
{"formula": "Ti5AgSb3", "space_group": "P6_3/mcm", "property": "orbital make-up of the electronic states", "method": {"name": "r²SCAN, with Löwdin's projections of the states", "program": "our DFT code", "known_error": "In our tests on 61 crystals, our DFT code and VASP agreed within 0.05 eV on a centre and 1 point on a share nine times in ten, but another choice of orbitals often changes a share by 10 to 60% of itself, and typically moves a centre by 0.1 eV, or by 0.3 for an early metal's d and 0.7 for a metal's p."}, "notes": ["Our DFT code projects the states on free atoms' orbitals, made orthogonal by Löwdin's method, and our own script averages over energy, so counts and shares are approximate.", "A shell's centre is the mean energy of the middle 80% of its filled states, over all its element's atoms, and its marks are the means around their 10% and 90% points. Its count includes its share of the bonds, so a formally empty shell has one too.", "Energies are from the Fermi level, and states are counted down to −12 eV, or −17 for Ti 3d, Sb 5s and Sb 5p. A shell may have gaps between its marks, so its centre is a mean and needn't be a level. Weight in a distant band can pull a mark far out, and the centre too.", "Densities of states are of both spins, and are converged to about 5%, except beside narrow peaks and in dips. Those at the Fermi level are averaged over about 0.1 eV, so beside a steep edge they take in its tail.", "The rest of the states lies in shells that aren't named, such as most elements' outer s, or in no orbital, as between the atoms. Most metals' empty p shells aren't projected on, so their neighbours' counts and shares take in part of that weight.", "These states are calculated without spin–orbit coupling, which would split Sb 5p."], "caution": "The crystal's structure or ground state is in some doubt; see the notes after the results.", "structure": {"cell": {"a": 8.253, "c": 5.588}, "sites": [["Ti", "4d", "1/3", "2/3", 0], ["Ti", "6g", 0.2863, 0, 0.25], ["Ag", "2b", 0, 0, 0], ["Sb", "6g", 0.623, 0, 0.25]], "relaxed_in": "r²SCAN", "starting_structure": "a guess, made by putting other elements into another crystal's structure, and relaxing or resizing it with learned potentials"}, "values": {"filled_shells": {"Ti 3d": {"electrons_per_atom": 3.1, "centre_eV": -1.65, "lower_mark_eV": -5.0, "upper_mark_eV": -0.3}, "Ag 4d": {"electrons_per_atom": 9.7, "centre_eV": -5.63, "lower_mark_eV": -6.4, "upper_mark_eV": -4.1}, "Sb 5s": {"electrons_per_atom": 1.5, "centre_eV": -10.54, "lower_mark_eV": -11.5, "upper_mark_eV": -7.5}, "Sb 5p": {"electrons_per_atom": 3.8, "centre_eV": -3.95, "lower_mark_eV": -6.1, "upper_mark_eV": -2.1}}, "states_at_the_fermi_level_per_eV_per_atom": 0.58, "mean_states_per_eV_per_atom_in_ranges_from_the_fermi_level": {"−1.5 to 0 eV": 0.77, "−0.3 to 0 eV": 0.57, "0 to 0.3 eV": 0.7, "0 to 1.5 eV": 1.07}, "shares_at_the_fermi_level_percent": {"Ti 3d": 86, "Sb 5p": 4, "Ag 4d": 1, "Sb 5s": 1, "the rest": 8}, "states_at_the_fermi_level_per_eV_per_atom_of_its_element": {"Ti 3d": 0.9, "Ag 4d": 0.066, "Sb 5s": 0.009, "Sb 5p": 0.071}}, "ground_state": {"method": "r²SCAN", "program": "our DFT code", "energy_above_hull_meV_per_atom": 24, "magnetic_order": "ferrimagnetic", "kind_of_order_is_decided_in_this_method": false}, "notes_on_the_results": {"notes": ["Within 1.5 eV of the Fermi level the density of states, per eV and atom and averaged over about 0.1 eV, is highest (1.66) at +1.15 eV. Within 1.5 eV of the Fermi level it is lowest (0.41) at −1.40 eV.", "The remaining notes are on the crystal's structure and ground state.", "The magnetic order is undecided, since the lowest states are too close to rank with confidence. Only some starts reach its moments, and DFT often gives such a metal moments that the real one lacks, so this one's may not be real.", "In its magnetic order, a distortion shifts atoms by up to 0.01 Å, which is averaged out in the structure that is given."]}, "run_times": {"this_property": ["Our DFT code, r²SCAN single point with density of states (18 atoms, 175 k-points, 972-point k-mesh for the density of states, spin-polarised): 2.5 min on 16 vCPUs (Intel Xeon)."]}}